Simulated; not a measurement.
{"material": "amorphous Si₇₃Y₂₇ oxide", "family": "silicate, aluminate and oxynitride glasses", "design": {"Al": 0, "Mg": 0, "Sr": 0, "La": 0, "Y": 27, "Sc": 0, "Ta": 0, "Ti": 0, "nitrogen": 0}, "nominal_atomic_percent": {"Si": 25.48, "Y": 9.42, "O": 65.1}, "method": "One small cell of this glass, which a learned potential quenched from the melt. r²SCAN in the DFT code relaxed the atoms without spin, in a cell whose volume the potential had set, and HSE06 was run on the result. A gap lies between a cell's highest filled and lowest empty levels at Γ, so tail and defect states count. The formation energy is from the elements' crystals and O₂ and N₂ molecules, with no correction. The quench is many orders of magnitude faster than any real melt's, and the glass has no hydrogen or pores, so a deposited film may be denser or lighter. This composition may crystallise or unmix when it is really melted.", "check_against_measurements": "None of these values has been checked against measurements.", "atoms_in_the_cell": {"O": 54, "Si": 21, "Y": 8}, "shows_crystalline_order": false, "formation_energy_ev_per_atom": -3.138, "r2scan_gap_ev": 4.712, "hse06_gap_ev": 5.802, "relaxation": {"converged": true, "steps": 11, "energy_change_ev": -0.148, "largest_force_left_ev_per_angstrom": 0.02}, "structure_from_the_learned_potential": {"cubic_cell_side_angstrom": 10.63, "positions_angstrom": {"O": [[0.862, 0.946, 2.431], [1.294, 5.827, 10.376], [6.008, 5.139, 7.2], [7.503, 6.551, 8.749], [0.363, 2.703, 0.494], [7.57, 6.95, 5.983], [8.944, 1.267, 1.441], [0.577, 6.336, 2.795], [4.919, 3.88, 4.499], [9.641, 9.393, 1.465], [2.998, 5.156, 5.814], [1.803, 8.447, 6.031], [5.302, 10.385, 8.973], [1.787, 0.389, 10.556], [5.767, 0.292, 6.451], [6.831, 8.578, 4.084], [0.411, 10.539, 6.847], [3.161, 6.037, 8.612], [10.303, 5.697, 5.262], [9.35, 7.751, 4.044], [2.865, 2.599, 0.715], [3.514, 5.245, 0.672], [0.167, 3.337, 6.298], [6.909, 4.145, 9.507], [6.757, 2.048, 4.713], [3.191, 10.382, 7.209], [9.43, 10.626, 9.754], [4.836, 1.934, 2.732], [7.169, 10.106, 0.401], [8.754, 5.349, 3.077], [7.276, 5.668, 0.842], [8.742, 9.195, 6.065], [6.562, 2.596, 7.345], [2.873, 2.661, 5.851], [2.409, 3.688, 3.552], [4.422, 7.447, 4.605], [8.427, 1.043, 6.514], [5.73, 1.647, 0.064], [6.326, 6.18, 3.261], [4.492, 3.568, 8.799], [10.413, 3.17, 2.918], [3.226, 7.797, 0.017], [2.539, 9.208, 2.176], [6.64, 3.735, 2.505], [9.432, 5.403, 9.991], [0.423, 5.353, 7.877], [5.029, 8.458, 7.266], [0.066, 7.736, 9.088], [2.075, 0.123, 4.681], [4.492, 10.074, 0.771], [10.025, 0.275, 4.505], [4.984, 7.991, 2.111], [1.626, 2.429, 8.849], [8.615, 4.848, 7.061]], "Si": [[7.81, 5.47, 9.946], [8.773, 10.455, 0.589], [4.842, 10.017, 7.467], [3.348, 3.883, 4.877], [5.591, 7.579, 3.57], [8.071, 8.151, 5.036], [9.532, 10.608, 5.995], [5.805, 2.819, 3.646], [5.756, 0.081, 10.486], [2.924, 6.254, 10.179], [7.423, 5.95, 7.211], [6.866, 1.468, 6.244], [10.337, 1.972, 1.84], [7.299, 5.25, 2.43], [10.16, 4.764, 6.576], [5.94, 3.804, 8.173], [3.786, 8.656, 1.289], [1.679, 1.992, 10.36], [1.977, 10.029, 6.12], [9.948, 6.214, 3.768], [0.08, 6.162, 9.292]], "Y": [[1.419, 4.568, 1.808], [0.415, 9.389, 3.072], [2.504, 3.941, 7.694], [3.108, 0.792, 2.086], [0.565, 9.815, 9.144], [4.973, 3.489, 0.513], [0.911, 2.128, 4.651], [3.531, 7.171, 6.483]]}}, "structure_relaxed_by_dft": {"cubic_cell_side_angstrom": 10.63, "positions_angstrom": {"O": [[0.866, 0.885, 2.376], [1.291, 5.854, 10.398], [6.037, 5.159, 7.279], [7.543, 6.583, 8.825], [0.456, 2.645, 0.474], [7.56, 6.997, 6.068], [8.969, 1.207, 1.345], [0.525, 6.318, 2.826], [4.876, 3.939, 4.491], [9.594, 9.33, 1.37], [2.938, 5.177, 5.783], [1.865, 8.573, 6.148], [5.286, 10.422, 8.972], [1.567, 0.231, 10.365], [5.848, 0.325, 6.45], [6.815, 8.619, 4.162], [0.433, 0.045, 6.73], [3.18, 6.021, 8.624], [10.316, 5.709, 5.316], [9.318, 7.748, 4.085], [2.947, 2.267, 0.721], [3.458, 5.12, 0.667], [0.101, 3.317, 6.269], [6.941, 4.168, 9.578], [6.762, 2.136, 4.736], [3.25, 10.59, 7.134], [9.249, 10.544, 9.645], [4.864, 1.979, 2.748], [7.107, 10.008, 0.433], [8.734, 5.321, 3.178], [7.348, 5.736, 0.9], [8.771, 9.24, 6.091], [6.633, 2.623, 7.387], [2.836, 2.678, 5.798], [2.374, 3.672, 3.506], [4.386, 7.498, 4.597], [8.49, 1.113, 6.42], [5.888, 1.63, 0.055], [6.323, 6.232, 3.299], [4.544, 3.542, 8.832], [10.39, 3.121, 2.84], [3.314, 7.711, 0.071], [2.546, 9.17, 2.182], [6.624, 3.79, 2.518], [9.461, 5.354, 10.027], [0.46, 5.285, 7.905], [4.957, 8.546, 7.231], [10.62, 7.67, 9.011], [2.15, 0.198, 4.619], [4.44, 10.123, 0.773], [10.013, 0.238, 4.394], [5.034, 8.08, 2.129], [1.744, 2.43, 8.879], [8.63, 4.886, 7.133]], "Si": [[7.843, 5.484, 10.004], [8.705, 10.395, 0.522], [4.844, 10.103, 7.447], [3.293, 3.916, 4.846], [5.58, 7.642, 3.601], [8.059, 8.183, 5.096], [9.557, 0.014, 5.903], [5.801, 2.89, 3.675], [5.746, 0.074, 10.49], [2.942, 6.199, 10.197], [7.439, 5.989, 7.294], [6.914, 1.521, 6.25], [10.352, 1.91, 1.765], [7.294, 5.297, 2.473], [10.162, 4.75, 6.617], [6.001, 3.814, 8.239], [3.802, 8.671, 1.285], [1.72, 1.826, 10.329], [2.053, 10.152, 6.089], [9.92, 6.215, 3.836], [0.085, 6.127, 9.295]], "Y": [[1.338, 4.545, 1.779], [0.345, 9.342, 2.933], [2.57, 3.905, 7.694], [3.125, 0.726, 2.354], [0.378, 9.769, 8.952], [4.918, 3.34, 0.566], [0.861, 2.156, 4.616], [3.515, 7.182, 6.504]]}}, "run_times": ["a learned potential's quench at 7 K/ps in LAMMPS, 4 melts to a run, 4 runs (401 atoms): 3,429 to 5,124 s each on 4 vCPUs (AMD EPYC).", "a learned potential's quench of 6 small cells in LAMMPS (80 atoms): 300 s on 4 vCPUs (AMD EPYC).", "r²SCAN relaxation, 6 runs (78 to 83 atoms): 43 to 72 s each on 16 vCPUs (AMD EPYC, Intel Xeon).", "r²SCAN single point, 6 runs (78 to 83 atoms): 6 to 10 s each on 16 vCPUs (AMD EPYC, Intel Xeon).", "HSE06 single point, 6 runs (78 to 83 atoms): 12 to 21 s each on 16 vCPUs (AMD EPYC)."]}